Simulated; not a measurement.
{"series": "Interstitial B at the dislocations of W", "what_changes": "the dislocation", "about": "These values are gathered from the members' own records, and the series may have further members that aren't given here. A pair of members is compared in the methods that have both. The methods disagree on it if two put it in opposite orders, each by more than any stated margin, and it's otherwise too close to tell if one is within that margin. Signs are counted likewise. A percentage is null where the mean size is within the margin. Agreement between methods doesn't show that they're right.", "quantities": [{"quantity": "the binding energy at the best place found, in eV (positive for attraction)", "methods_and_checks": ["Plane-wave PAW DFT, on periodic arrays of dislocations 1 to 4 nm apart. PBEsol relaxed the structures, or RPBE those of Fe, Co and Ni, and the other methods are single points. This kind of calculation narrowly missed its check against measurements. r²SCAN gave 9 of 13 bindings within a factor of 1.5 (median error 18%), while H in Al, N in Fe, O in Ta and Ag in Al were 36 to 70% too weak. Differences between like cases had 13 of 16 signs right, but a median error of 53%, where 50% was allowed. That covers only the hosts Al, Fe, Ni, Cu, Ag, Ta and W."], "members": [{"member": "1/2⟨111⟩ 71° mixed dislocation", "PBEsol": 2.9, "r²SCAN": 2.89, "RPBE": 2.67}, {"member": "1/2⟨111⟩ edge dislocation", "PBEsol": 2.81, "r²SCAN": 2.97, "RPBE": 2.64}, {"member": "1/2⟨111⟩ screw dislocation", "PBEsol": 2.15, "r²SCAN": 2.12, "RPBE": 1.99}, {"member": "⟨100⟩ edge dislocation", "PBEsol": 3.9, "r²SCAN": 4.0, "RPBE": 3.61}], "agreement": {"margin": 0.03, "all methods": {"on_each_member's_sign": {"agree": 4, "disagree": 0}, "on_each_pair's_order": {"agree": 5, "disagree": 1}}, "r²SCAN against PBEsol": {"on_each_member's_sign": {"agree": 4, "disagree": 0}, "on_each_pair's_order": {"agree": 5, "disagree": 1}, "mean_difference": 0.055, "mean_absolute_difference_as_percent_of_the_mean_size": 2.6, "mean_absolute_difference_in_changes_between_members_as_percent_of_their_mean_size": 12.7}, "RPBE against PBEsol": {"on_each_member's_sign": {"agree": 4, "disagree": 0}, "on_each_pair's_order": {"agree": 5, "disagree": 0, "too_close_to_tell": 1}, "mean_difference": -0.212, "mean_absolute_difference_as_percent_of_the_mean_size": 7.2, "mean_absolute_difference_in_changes_between_members_as_percent_of_their_mean_size": 8.4}}}]}